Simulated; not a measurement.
{"property": "nucleation of a metal on a surface: a small cluster, flat against heaped", "metal": "W", "atoms": 5, "substrate": "Ti(0001)", "series": ["W clusters on Ti(0001), by the number of atoms", "Clusters of 5 atoms on Ti(0001), by the metal", "Clusters of 5 W atoms, by the substrate"], "slab": "The slab was cut from the bulk crystal, and its lowest 32 atoms are held. Its cell has 64 atoms.", "method": "Plane-wave PAW DFT, with a dipole correction, a 3×3 k-mesh and 0.15 eV of Gaussian smearing, from which the energies are extrapolated to none. PBEsol (cutoff 420 eV) chose the structures. r²SCAN+rVV10 (450 eV) and RPBE (420 eV) relaxed those again wherever they give a value, with no wider search. Each of these has its own lattice constant, with r²SCAN+rVV10's c/a. In the DFT code each final energy had a search for lower electronic states with collinear spins, which doesn't try every magnetic order. There is no spin–orbit, zero-point or thermal term, and no vibrations were calculated. The free atom is in each method's lowest state, which needn't be the real atom's.", "search": "The learned potentials PET-MAD-S v1.6.0 and PET-OMat-S v1.0.0 (with D3) relaxed 200 random, grown and altered starts, and any that split or came within 4.3 Å of its periodic image was dropped. PBEsol at 420 eV on a 2×2 k-mesh shifted off Γ began to relax 17 of their low structures, and went on with 7, of which 3 had the full settings. A potential also chose some of the relaxations' steps, but every structure here ends on DFT's own forces (at most 0.06 eV/Å, or 0.08 in the other relaxed methods).", "definitions": "A cluster is heaped if an atom sits on top of others, or stands over 1.2 Å above one and clearly further from the slab, so an upright one counts. Any other is called flat, and can be tilted, puckered or even three-dimensional. Either may be a saddle. One under which a bond of the slab has parted counts apart, as reacted. Reactions, alloying and defects weren't searched for. But for their difference, the energies are of the lower of flat and heaped, and a positive binding is a gain.", "known_errors": "This method missed our own marks against measurements. In r²SCAN+rVV10, dimers' binding on metals had a median error of 47% (0.09 eV; always guessing the measured median gives 34%), too strong in 6 of 14, with the right sign in 10 of 11 changes over 0.1 eV. Lone atoms' binding, nearly all on metals, had a median error of 26% (0.53 eV; always guessing the measured median gives 15%), too strong in 21 of 26, with the right sign in 48 of 62 changes over 0.1 eV. Whether the flat cluster of six is the lower gave the observed wetting in 50 of 59 pairs, and wrongly said 'wets' in 9 and 'does not wet' in 0, while guessing that metals alone are wetted gets 50. No nitride, silica or passivated face was among these. A search of twice the effort from another seed, on 25 random pairs of this sort, ended over 0.1 eV lower for 8 of 129 structures and as much higher for 1 (by at most 1.2 eV, or 11% of that one's binding against free atoms). It found 6 forms that the first hadn't, and missed 3. With a denser mesh (and a metal one layer thicker) or a wider sheet, the binding per atom of 12 clusters of four against free atoms moved by at most 0.09 eV (2%). Heaped less flat moved by at most 0.11 eV (10% of its mean size), but for one case whose new search missed the lowest heap, by 2.0 eV.", "doubts": ["Some of these results are doubtful; see the notes after them."], "energies_eV": {"heaped less flat, for the whole cluster (positive if flat is lower)": {"PBEsol": 0.81, "r²SCAN+rVV10": 0.8, "RPBE": 0.81}, "binding per atom, against lone adatoms": {"PBEsol": 0.94, "r²SCAN+rVV10": 1.13, "RPBE": 0.93}, "binding of the last atom, against a lone adatom": {"PBEsol": 1.11, "r²SCAN+rVV10": 1.25, "RPBE": 1.06}, "energy per atom over the bulk metal": {"PBEsol": 1.4, "r²SCAN+rVV10": 1.74, "RPBE": 1.32}, "binding per atom, against free atoms": {"PBEsol": 7.75, "r²SCAN+rVV10": 6.62, "RPBE": 6.34}, "binding against two clusters, of 3 and 2 atoms": {"PBEsol": 1.37, "r²SCAN+rVV10": 1.7, "RPBE": 1.45}}, "agreement_on_the_sign": {"heaped less flat, for the whole cluster (positive if flat is lower)": "all 3 methods agree", "binding per atom, against lone adatoms": "all 3 methods agree"}, "structures_in_PBEsol": {"surface_cell_ang": [[11.6, 0.0], [5.8, 10.05]], "flat": {"shape": "planar", "raised_atoms": 0, "distances_between_neighbours_ang": [2.47, 2.48, 2.52, 2.55, 2.56, 3.01], "each_atom's_nearest_in_the_slab_ang": ["Ti 2.55, Ti 2.61", "Ti 2.62, Ti 2.65, Ti 3.00", "Ti 2.49, Ti 2.51", "Ti 2.46, Ti 2.47", "Ti 2.39, Ti 2.52, Ti 2.67"], "heights_over_the_clean_slab's_highest_atom_but_H_ang": [1.96, 1.99, 2.1, 2.0, 1.76], "largest_move_of_a_slab_atom_but_H_ang": 0.31, "atoms'_Hirshfeld_moments_muB": [0.0, 0.0, 0.0, 0.0, 0.0], "moment_of_the_cell_muB": 11.1, "work_function_eV": 4.12, "binding_within_the_cluster_lifted_off_and_frozen_eV": 18.08, "binding_of_that_frozen_cluster_to_the_slab_eV": 20.65, "distance_to_its_periodic_image_ang": 6.8, "atoms_from_its_middle_ang": ["W -1.34 -1.76 0.00", "W 0.11 0.88 0.02", "W 1.14 -1.36 0.14", "W -2.40 0.49 0.03", "W 2.50 1.75 -0.20"], "nearest_slab_atoms_ang": ["Ti 3.92 1.99 -2.11", "Ti -3.39 -0.66 -1.91", "Ti -1.93 1.92 -1.92", "Ti 2.24 -0.34 -1.84", "Ti 0.74 -2.93 -1.78", "Ti 0.95 2.14 -2.15", "Ti -0.56 -0.52 -2.08", "Ti -2.07 -3.17 -2.06", "Ti 2.42 4.32 -1.74", "Ti -4.76 1.90 -1.82"]}, "heaped": {"shape": "three-dimensional", "raised_atoms": 1, "distances_between_neighbours_ang": [2.43, 2.45, 2.49, 2.49, 2.59, 2.96, 2.97, 3.1], "each_atom's_nearest_in_the_slab_ang": ["Ti 2.43, Ti 2.51", "Ti 2.45, Ti 2.52, Ti 2.81", "Ti 2.51, Ti 2.57", "Ti 2.49, Ti 2.61", "Ti 3.09"], "heights_over_the_clean_slab's_highest_atom_but_H_ang": [1.85, 1.82, 1.94, 1.88, 3.22], "largest_move_of_a_slab_atom_but_H_ang": 0.49, "atoms'_Hirshfeld_moments_muB": [0.0, 0.0, 0.0, 0.0, 0.0], "moment_of_the_cell_muB": 11.7, "work_function_eV": 4.05, "binding_within_the_cluster_lifted_off_and_frozen_eV": 19.34, "binding_of_that_frozen_cluster_to_the_slab_eV": 18.57, "distance_to_its_periodic_image_ang": 7.7, "atoms_from_its_middle_ang": ["W 0.61 2.03 -0.29", "W -2.06 0.45 -0.32", "W 1.89 -0.65 -0.21", "W -0.34 -1.96 -0.26", "W -0.09 0.13 1.08"], "nearest_slab_atoms_ang": ["Ti -0.17 0.47 -1.99", "Ti -3.24 0.78 -2.44", "Ti -1.95 -1.69 -2.14", "Ti 2.57 0.93 -2.03", "Ti 1.10 3.32 -2.39", "Ti 1.18 -1.84 -2.37", "Ti -1.61 2.97 -1.83", "Ti -0.40 -4.19 -2.14", "Ti 3.96 -1.64 -2.07"]}}, "lone_adatom": {"binding_against_the_free_atom_eV": {"PBEsol": 6.8, "r²SCAN+rVV10": 5.48, "RPBE": 5.4}, "in_PBEsol": {"each_atom's_nearest_in_the_slab_ang": ["Ti 2.37, Ti 2.38, Ti 2.51"], "heights_over_the_clean_slab's_highest_atom_but_H_ang": [1.54], "largest_move_of_a_slab_atom_but_H_ang": 0.31, "atoms'_Hirshfeld_moments_muB": [0.0], "moment_of_the_cell_muB": 12.5, "work_function_eV": 4.33}}, "free_atom's_unpaired_electrons": {"PBEsol": 6.0, "r²SCAN+rVV10": 6.0, "RPBE": 6.0}, "bulk_metal_cohesive_energy_eV": {"PBEsol": 9.14, "r²SCAN+rVV10": 8.35, "RPBE": 7.65}, "clean_slab_in_PBEsol": {"work_function_eV": 4.47}, "other_runs": "Those of the lone adatom, the clean slab and the other references are in this pair's record of two atoms, and each smaller cluster's in its own.", "notes_on_the_results": {"doubts": ["Under the lone adatom, the slab's own moment changed by -5 μB in PBEsol.", "With 3 W a reacted structure lies lower in PBEsol, so the intact ones that the energies use are only metastable.", "The program questioned the state or energy of the lone adatom in PBEsol (unconfirmed_state), the flat cluster of 4 in PBEsol (unconfirmed_state), the heaped cluster of 4 in PBEsol (unconfirmed_state), the flat cluster in PBEsol (unconfirmed_state), the heaped cluster in PBEsol (unconfirmed_state) and the clean slab in PBEsol (unconfirmed_state).", "The clean slab is magnetic in PBEsol, r²SCAN+rVV10 and RPBE, which may be an artefact, and the energies there include whatever of that magnetism the metal quenches."]}, "run_times": ["search for a cluster's structures on the learned potential PET-MAD-S v1.6.0 (69 atoms): 568 s on 8 vCPUs (AMD EPYC).", "search for a cluster's structures on the learned potential PET-OMat-S v1.0.0 (69 atoms): 526 s on 8 vCPUs (AMD EPYC).", "PBEsol points of a first look at a cluster (first steps chosen on PET-MAD-S v1.6.0, corrected to them), in the DFT code, 10 runs (69 atoms): 256 to 480 s each on 8 vCPUs (AMD EPYC, Intel Xeon).", "PBEsol points of a first look at a cluster (first steps chosen on PET-OMat-S v1.0.0, corrected to them), in the DFT code, 7 runs (69 atoms): 228 to 354 s each on 8 vCPUs (AMD EPYC).", "PBEsol points that relax a cluster (first steps chosen on PET-OMat-S v1.0.0, corrected to them), in the DFT code, 2 runs (69 atoms): 216 to 284 s each on 8 vCPUs (AMD EPYC, Intel Xeon).", "PBEsol points that relax a cluster (first steps chosen on PET-MAD-S v1.6.0, corrected to them), in the DFT code, 2 runs (69 atoms): 274 to 356 s each on 8 vCPUs (AMD EPYC).", "PBEsol points that relax a cluster, with the search for lower states (first steps chosen on PET-OMat-S v1.0.0, corrected to them), in the DFT code, 2 runs (69 atoms): 1,146 to 1,149 s each on 16 vCPUs (AMD EPYC).", "PBEsol points that relax a cluster, with the search for lower states (first steps chosen on PET-MAD-S v1.6.0, corrected to them), in the DFT code (69 atoms): 1,258 s on 16 vCPUs (AMD EPYC).", "r²SCAN+rVV10 points that relax a cluster, with the search for lower states (first steps chosen on PET-OMat-S v1.0.0, corrected to them), in the DFT code (69 atoms): 3,023 s on 16 vCPUs (AMD EPYC 9755).", "RPBE points that relax a cluster, with the search for lower states (first steps chosen on PET-OMat-S v1.0.0, corrected to them), in the DFT code (69 atoms): 636 s on 16 vCPUs (Intel Xeon).", "PBEsol single points of a cluster lifted off its slab, with the search for lower states, in the DFT code, 2 runs (5 atoms): 88 to 166 s each on 8 vCPUs (Intel Xeon).", "r²SCAN+rVV10 points that relax a cluster, with the search for lower states (first steps chosen on PET-MAD-S v1.6.0, corrected to them), in the DFT code (69 atoms): 4,245 s on 16 vCPUs (AMD EPYC 9755).", "RPBE points that relax a cluster, with the search for lower states (first steps chosen on PET-MAD-S v1.6.0, corrected to them), in the DFT code (69 atoms): 2,445 s on 16 vCPUs (AMD EPYC 9755)."]}